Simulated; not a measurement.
{"property": "local vibrational modes of a defect", "host": "zinc-blende GaP", "formula": "GaP", "defect": "an interstitial H paired with an interstitial H", "symbol": "H_i–H_i", "charge": "0", "space_group_of_the_host": "F-43m", "series": ["Local modes of an interstitial H paired with another defect, in zinc-blende GaP", "Local modes of H_i–H_i in zinc-blende GaP, by charge", "Local modes of H_i–H_i(0) across hosts"], "method": "Every value is calculated by DFT, and not measured, in the plane-wave PAW program VASP 6.6.1, and is in the meta-GGA r²SCAN unless it's under another method's name. The cell has 64 sites, on the lattice of r²SCAN in our DFT code, with a shifted 2×2×2 k-mesh, a cutoff of 500 eV and the PAW files Ga_d_GW, H_GW and P_GW. Each run began with a rough one in PBEsol. The form and spin that it starts from were the lowest at this charge in HSE06, in a search of many sites, shapes and spins in our DFT code, on an earlier build, in which this charge is stable for some Fermi levels. That leaves out states whose carrier spreads into the host's bands. Such a search misses a lower form in about 4% of cases. r²SCAN relaxed that start, and moved each light atom (H#2 and H#1) by ±0.02 Å along three axes. The other force constants began as the perfect supercell's in r²SCAN, with guessed springs for new bonds. Those that a local mode needs were then calculated, by further moves along it, until at least 95% of it lay along calculated moves. That analysis is by our own code. To compare methods, r²SCAN, the screened hybrid HSE06 and the GGAs PBEsol and RPBE were each set to relax the defect in a cell of 64 sites with one k-point, and to move it there along the highest of those modes, up to three (only the highest of a degenerate set), allowing for a small change in their shape. All keep that one lattice. Each method's own would change its values. A stretch's anharmonic levels solve Schrödinger's equation on r²SCAN's curve along that mode alone. That leaves out its coupling to bends, rotation and the neighbours' own motion, which matters most for H between two atoms or in a strong hydrogen bond. There is no dispersion term, spin–orbit coupling, temperature or zero-point expansion of the lattice.", "lab_check": "For modes of H, r²SCAN passed a check against 43 measured lines, mostly stretches, in Si, Ge, III–V and II–VI compounds and oxides. Taking the anharmonic fundamental where one is given, it was 3.3% off on average and 12% at worst, and its changes between defects in one host were 15% off, with the right sign in all 61 that were over 3%. Ten of those stretches have only a harmonic value, which was 5% too high on average. With the same anharmonic shifts, HSE06 was about 4% off (mostly too high), PBEsol 6% (mostly too low) and RPBE 3%. Over both H and heavier atoms, 45 isotope shifts were 4.6% off. Most of the measured lines were read in abstracts, reviews and tables, and no mode in a gap of the host's bands was among them.", "known_error": "No larger cell was tried in this host. In silicon, a cell of this size with this k-mesh mostly gave wavenumbers up to 3% lower than one of 216 sites, and another structure for H beside Pt or Ag. Harder PAW files at 950 eV changed 115 defects' modes by 0.5% on average and 7% at most. Moving every atom changed three defects' by at most 0.2%. A mode near a band's edge can count as local in one cell and not in another, and one can be missed if it's weakly localised, above all in a gap, or if it lies mostly on a displaced neighbour. Under 1,000 cm⁻¹ HSE06's values, which come from its forces, are now and then rough. ", "definitions": "A local mode here lies outside the perfect crystal's phonon bands (over 1% above their top, or in a gap and 2.5% clear of them), and has at least 30% of its kinetic energy on the light atoms and their neighbours. The defect's other atoms may have modes of their own, which are given apart, and only where they were calculated and lie over 2% above the bands. The point group is that of the atoms within about 3 Å of the defect, to 0.05 Å. Modes that it makes degenerate are given as one, at their mean, since the cell's shape and its k-points can split them, and can lower the point group too. Wavenumbers are harmonic unless they're called anharmonic, and are for each element's commonest isotope. Whether a mode shows in infrared absorption or Raman scattering isn't calculated. A light atom's force constants and own wavenumbers are with every other atom held, along its three principal axes, and aren't lines of a spectrum. Its quartiles are those of the wavenumbers among which its kinetic energy along that axis is shared once all atoms move. Inside the host's bands these are rough, since they rest mostly on the perfect crystal's force constants, and are no sharp lines. A small v is a vacancy.", "structure_in_r²SCAN": {"shape": "One H lies between the sites, with 1 H at 0.75 Å, 3 Ga at 2.21 to 2.64 Å and 1 P at 2.37 Å. One H lies between the sites, with 1 H at 0.75 Å, 3 Ga at 2.22 to 2.63 Å and 1 P at 2.37 Å. Those two atoms are 0.75 Å apart.", "point_group": "D2d", "atoms_Å": {"H#1": "0.000 0.000 0.000", "H#2": "0.748 0.024 -0.020"}, "largest_force_left_eV/Å": 0.006}, "electrons_in_r²SCAN": {"net_spin_μB": 0, "least_gap_within_one_spin_at_the_k_point_eV": 2.38, "energies_of_other_net_spins_above_it_unrelaxed_with_64_sites_and_one_k_point_eV": {"2 μB": 2.31}}, "top_of_the_host's_phonon_bands_in_r²SCAN": "398 cm⁻¹, from the force constants of a perfect cell of 216 sites. Those lack the long-range field of the longest longitudinal optical waves, which may lie higher, or in a gap. Without that field a gap among the optical bands can also close, and a mode in it then isn't listed.", "local_modes": [{"r²SCAN_wavenumber_cm⁻¹": 4111, "degeneracy": 1, "lies": "934% above the host's phonon bands", "motion": "It mainly stretches H#1–H#2.", "shares_of_its_kinetic_energy": {"H#1": 0.5, "H#2": 0.5}, "moves_for_a_longest_of_1": {"H#1": "-1.00 -0.03 0.03", "H#2": "1.00 0.03 -0.03"}, "changes_of_bonds_with_those_moves": {"H#1–H#2": 2.0}, "direction_of_H#2's_move": "2° from a ⟨100⟩ direction", "isotopes_in_r²SCAN": [{"change": "D in place of H at H#2 and H#1", "wavenumber_cm⁻¹": 2908, "shift_cm⁻¹": -1203.1, "ratio_of_H's_to_D's": 1.414}], "anharmonic_in_r²SCAN": {"fundamental_cm⁻¹": 3806, "change_from_the_harmonic_%": -7.4, "first_overtone_cm⁻¹": 7297, "fundamental_with_D_cm⁻¹": 2757, "ratio_of_H's_to_D's": 1.381, "change_in_H#1–H#2_in_Å_and_energy_in_eV": ["-0.325 4.269", "-0.162 0.626", "0.000 0.000", "0.162 0.289", "0.325 0.838", "0.487 1.394", "0.649 1.876"]}, "by_method_with_64_sites_and_one_k_point_cm⁻¹": {"r²SCAN": 4125, "HSE06": 4130, "PBEsol": 3801, "RPBE": 4028}, "methods'_range_as_%_of_their_mean": 8.2}, {"r²SCAN_wavenumber_cm⁻¹": 805, "degeneracy": 2, "split_in_this_cell_into_cm⁻¹": [807, 804], "lies": "103% above the host's phonon bands", "motion": "The H₂ molecule mainly rattles as a whole.", "shares_of_its_kinetic_energy": {"H#2": 0.49, "H#1": 0.49}, "isotopes_in_r²SCAN": [{"change": "D in place of H at H#2 and H#1", "wavenumber_cm⁻¹": 575, "shift_cm⁻¹": -230.1, "ratio_of_H's_to_D's": 1.4}], "by_method_with_64_sites_and_one_k_point_cm⁻¹": {"r²SCAN": 804, "HSE06": 827, "PBEsol": 785, "RPBE": 802}, "methods'_range_as_%_of_their_mean": 5.2}, {"r²SCAN_wavenumber_cm⁻¹": 662, "degeneracy": 1, "lies": "66% above the host's phonon bands", "motion": "The H₂ molecule mainly rattles as a whole.", "shares_of_its_kinetic_energy": {"H#1": 0.48, "H#2": 0.48}, "moves_for_a_longest_of_1": {"H#1": "-1.00 0.01 -0.01", "H#2": "-1.00 0.02 -0.01"}, "direction_of_H#2's_move": "1° from a ⟨100⟩ direction", "isotopes_in_r²SCAN": [{"change": "D in place of H at H#2 and H#1", "wavenumber_cm⁻¹": 481, "shift_cm⁻¹": -181.2, "ratio_of_H's_to_D's": 1.377}], "by_method_with_64_sites_and_one_k_point_cm⁻¹": {"r²SCAN": 673, "HSE06": 671, "PBEsol": 646, "RPBE": 665}, "methods'_range_as_%_of_their_mean": 4.1}], "light_atoms_in_r²SCAN": [{"atom": "H#2", "neighbours_Å": {"H#1": 0.748}, "principal_axes": [{"axis": "-1.00 -0.03 0.03", "force_constant_eV/Å²": 32.1, "own_wavenumber_cm⁻¹": 2944}, {"axis": "0.00 0.71 0.71", "force_constant_eV/Å²": 1.99, "own_wavenumber_cm⁻¹": 732}, {"axis": "-0.04 0.70 -0.71", "force_constant_eV/Å²": 0.61, "own_wavenumber_cm⁻¹": 405}], "harmonic_zero_point_energy_saved_by_D_meV": 60}, {"atom": "H#1", "neighbours_Å": {"H#2": 0.748}, "principal_axes": [{"axis": "-1.00 -0.03 0.03", "force_constant_eV/Å²": 32.1, "own_wavenumber_cm⁻¹": 2943}, {"axis": "-0.04 0.72 -0.70", "force_constant_eV/Å²": 1.99, "own_wavenumber_cm⁻¹": 733}, {"axis": "0.00 0.70 0.72", "force_constant_eV/Å²": 0.57, "own_wavenumber_cm⁻¹": 394}], "harmonic_zero_point_energy_saved_by_D_meV": 59}], "bonds_by_method_with_64_sites_and_one_k_point_Å": {"H#1–H#2": {"r²SCAN": 0.749, "HSE06": 0.752, "PBEsol": 0.779, "RPBE": 0.755}}, "host_crystal": {"primitive_cell_Å": ["2.7260 -2.7260 0.0000", "-2.7260 0.0000 -2.7260", "2.7260 2.7260 0.0000"], "supercell_matrices": {"64 sites": [[-2, -4, -2], [-2, 0, 2], [-2, 0, -2]]}}, "run_times": ["r²SCAN relaxation, force constants and local modes, in VASP, in the small cell, on a 2×2×2 k-mesh (66 atoms): 5,138 s on 32 vCPUs (AMD EPYC).", "r²SCAN relaxation and displacements, in VASP, in the small cell (66 atoms): 1,011 s on 16 vCPUs (AMD EPYC).", "HSE06 relaxation and displacements, in VASP, in the small cell (66 atoms): 1,663 s on 32 vCPUs (AMD EPYC).", "PBEsol relaxation and displacements, in VASP, in the small cell (66 atoms): 598 s on 16 vCPUs (AMD EPYC).", "RPBE relaxation and displacements, in VASP, in the small cell (66 atoms): 566 s on 16 vCPUs (AMD EPYC).", "r²SCAN single point at another spin, in VASP, in the small cell (66 atoms): 244 s on 16 vCPUs (AMD EPYC)."]}